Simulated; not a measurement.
{"formula": "Ca2Cu9Zn3", "space_group": "C222", "property": "plasma frequency and Fermi velocity", "method": {"name": "r²SCAN", "program": "The DFT code and BoltzTraP2 26.3.1", "known_error": "In our tests on 28 metals, its plasma frequencies missed the measured ones by 13% in the median and were mostly too high, most of all in the magnets Fe and FeSn, at 1.7 and 2.6 times the measured."}, "notes": ["BoltzTraP2 interpolated the bands from 3168 irreducible k-points. The sums over the Fermi surface are at 300 K, without spin–orbit coupling. The plasma frequency is Drude's, unscreened. All electrons are taken to have one mean free path λ, which isn't calculated. Correlations that make electrons heavier are left out."], "values": {"plasma_frequency_eV": 5.37, "rms_fermi_velocity_1e5_m_per_s": 6.57, "resistivity_times_mean_free_path_1e-16_ohm_m2": 12.6, "lowest_plasma_frequency_eV": 5.32, "highest_plasma_frequency_eV": 5.41, "resistivity_times_mean_free_path_along_best_axis_1e-16_ohm_m2": 12.4, "resistivity_times_mean_free_path_along_worst_axis_1e-16_ohm_m2": 12.7}, "structure": {"cell": {"a": 4.934, "b": 9.037, "c": 9.05}, "sites": [["Ca", "4k", 0.25, 0.25, 0.2487], ["Cu", "2a", 0, 0, 0], ["Cu", "4k", 0.25, 0.25, 0.5597], ["Cu", "4k", 0.25, 0.25, 0.9415], ["Cu", "8l", 0.2475, 0.0595, 0.752], ["Zn", "2b", 0, 0.5, 0], ["Zn", "2c", 0.5, 0, 0.5], ["Zn", "2d", 0, 0, 0.5]], "relaxed_in": "r²SCAN", "starting_structure": "a guess, made by putting other elements into another crystal's structure, and relaxing or resizing it with learned potentials"}, "ground_state": {"method": "r²SCAN", "program": "dft", "energy_above_hull_meV_per_atom": 51, "magnetic_order": "none"}, "notes_on_the_results": {"notes": ["The plasma frequency is 5.41 eV along a, 5.37 along c and 5.32 along b, with a root mean square of 5.37. On their own k-mesh, these sums have 0.37 states per eV and atom at the Fermi level.", "The resistivity times λ is 12.4 × 10⁻¹⁶ Ω m² along a, 12.6 along c and 12.7 along b, with a harmonic mean of 12.6."]}, "run_times": {"this_property": ["r²SCAN single point with band energies, 14 runs (14 atoms, 256 k-points): from 22 s (bands at 193 k-points) to 1.8 min (bands at 460 k-points) on 16 vCPUs, summing to 15 min.", "BoltzTraP2, band interpolation and Boltzmann transport, 4 runs (14 atoms, 8 bands): from 6 s (78 irreducible k-points) to 18 s (1,265 irreducible k-points) on 4 vCPUs, summing to 40 s.", "BoltzTraP2, band interpolation and Boltzmann transport (14 atoms, 8 bands, 3,168 irreducible k-points): 90 s on 32 vCPUs (AMD EPYC).", "Together these used 4.8 vCPU-hours."]}}